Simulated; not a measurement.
{"series": "Ti clusters on Si(111), with one H on each top Si atom", "what_changes": "the number of atoms", "about": "These values are gathered from the members' own records, and the series may have further members that aren't given here. A pair of members is compared in the methods that have both. The methods disagree on it if two put it in opposite orders, each by more than any stated margin, and it's otherwise too close to tell if one is within that margin. Signs are counted likewise. A percentage is null where the mean size is within the margin. Agreement between methods doesn't show that they're right.", "quantities": [{"quantity": "energy per atom over the bulk metal, in eV", "methods_and_checks": ["Slab DFT in our DFT code, on the lowest flat and heaped clusters that a search with learned potentials and DFT found. Each semilocal method relaxed those, and any hybrid's or VASP's values are single points. A positive binding is a gain. One that breaks or much stretches a bond of the slab counts as reacted, and is used only where no other was found, or where most clusters react. A cluster is heaped if an atom sits on top of others, or stands over 1.2 Å above one and clearly further from the slab, so an upright one counts. Any other is called flat, and can be tilted, puckered or even three-dimensional. Either may be a saddle. This method missed our own marks against measurements. In r²SCAN+rVV10, dimers' binding on metals had a median error of 47% (0.09 eV; always guessing the measured median gives 34%), too strong in 6 of 14, with the right sign in 10 of 11 changes over 0.1 eV. Lone atoms' binding, nearly all on metals, had a median error of 26% (0.53 eV; always guessing the measured median gives 15%), too strong in 21 of 26, with the right sign in 48 of 62 changes over 0.1 eV. Whether the flat cluster of six is the lower gave the observed wetting in 50 of 59 pairs, and wrongly said 'wets' in 9 and 'does not wet' in 0, while guessing that metals alone are wetted gets 50. No nitride, silica or passivated face was among these. The search can miss a form's lowest cluster, and the slab, its mesh or a sheet's cell can be too small. A search of twice the effort from another seed, on 25 random pairs whose surface mostly stays intact, ended over 0.1 eV lower for 8 of 129 structures and as much higher for 1 (by at most 1.2 eV, or 11% of that one's binding against free atoms). It found 6 forms that the first hadn't, and missed 3. With a denser mesh (and a metal one layer thicker) or a wider sheet, the binding per atom of 12 clusters of four against free atoms moved by at most 0.09 eV (2%). Heaped less flat moved by at most 0.11 eV (10% of its mean size), but for one case whose new search missed the lowest heap, by 2.0 eV."], "members": [{"member": "2 atoms", "note": "In PBEsol and rev-vdW-DF2 its lone adatom is another, from a wider search. The surface reacts, and a lower structure may well have been missed.", "r²SCAN+rVV10": 1.39, "PBEsol": 1.33, "rev-vdW-DF2": 1.45}, {"member": "3 atoms", "note": "In PBEsol and rev-vdW-DF2 its lone adatom is another, from a wider search. The surface reacts, and a lower structure may well have been missed.", "r²SCAN+rVV10": 0.89, "PBEsol": 0.82, "rev-vdW-DF2": 0.91}], "agreement": {"margin": 0.04, "all methods": {"on_each_member's_sign": {"agree": 2, "disagree": 0}, "on_each_pair's_order": {"agree": 1, "disagree": 0}}, "PBEsol against r²SCAN+rVV10": {"on_each_member's_sign": {"agree": 2, "disagree": 0}, "on_each_pair's_order": {"agree": 1, "disagree": 0}, "mean_difference": -0.065, "mean_absolute_difference_as_percent_of_the_mean_size": 5.7, "mean_absolute_difference_in_changes_between_members_as_percent_of_their_mean_size": 2.0}, "rev-vdW-DF2 against r²SCAN+rVV10": {"on_each_member's_sign": {"agree": 2, "disagree": 0}, "on_each_pair's_order": {"agree": 1, "disagree": 0}, "mean_difference": 0.04, "mean_absolute_difference_as_percent_of_the_mean_size": 3.5, "mean_absolute_difference_in_changes_between_members_as_percent_of_their_mean_size": 8.0}}}]}